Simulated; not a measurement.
{"series": "Adsorption of the compounds MCl4 on Si₀.₅Ge₀.₅(100)-(2×1), with one Cl on each dimer atom", "what_changes": "the central atom M", "about": "These values are gathered from the members' own records, and the series may have further members that aren't given here. A pair of members is compared in the methods that have both. The methods disagree on it if two put it in opposite orders, each by more than any stated margin, and it's otherwise too close to tell if one is within that margin. Signs are counted likewise. A percentage is null where the mean size is within the margin. Agreement between methods doesn't show that they're right.", "quantities": [{"quantity": "adsorption energy, in eV", "methods_and_checks": ["Plane-wave PAW DFT, with one adsorbate in a periodic slab's cell. A learned potential proposed the poses, r²SCAN+rVV10 relaxed the best, and the other functionals took its lowest structure, which they relaxed again on metals and left as it was elsewhere, so another form may be lower in them. Each value is for the lowest structure found in which the adsorbate stays whole, counted from the clean slab and the free adsorbate, and is negative for binding. A member that reacted in every start, or in effect in its lowest structure, is missing. Reactions weren't searched for and no barrier was calculated, so a member with no remark on a lower product may be only metastable too. Members can also differ in their cell, as each one's coverage shows, and unlike surfaces in their slab's thickness and in how fully they're ended."], "members": [{"member": "SiCl4", "note": "0.8 per nm²; no bond to the surface; its class is unchecked against measurements", "r²SCAN+rVV10": -0.29, "rev-vdW-DF2": -0.26, "RPBE-D3": -0.26, "HSE06-D3": -0.36, "ωB97M-V": -0.32}, {"member": "TiCl4", "note": "0.8 per nm²; no bond to the surface; its class is unchecked against measurements", "r²SCAN+rVV10": -0.31, "rev-vdW-DF2": -0.27, "RPBE-D3": -0.28, "HSE06-D3": -0.41, "ωB97M-V": -0.35}, {"member": "ZrCl4", "note": "0.8 per nm²; Zr partly bonded to the surface's Cl at 3.45 Å; its class is unchecked against measurements", "r²SCAN+rVV10": -0.36, "rev-vdW-DF2": -0.31, "RPBE-D3": -0.28, "HSE06-D3": -0.47, "ωB97M-V": -0.41}, {"member": "HfCl4", "note": "0.8 per nm²; no bond to the surface; its class is unchecked against measurements", "r²SCAN+rVV10": -0.36, "rev-vdW-DF2": -0.3, "RPBE-D3": -0.29, "HSE06-D3": -0.46, "ωB97M-V": -0.4}], "agreement": {"margin": 0.05, "all methods": {"on_each_member's_sign": {"agree": 4, "disagree": 0}, "on_each_pair's_order": {"agree": 0, "disagree": 0, "too_close_to_tell": 6}}, "rev-vdW-DF2 against r²SCAN+rVV10": {"on_each_member's_sign": {"agree": 4, "disagree": 0}, "on_each_pair's_order": {"agree": 0, "disagree": 0, "too_close_to_tell": 6}, "mean_difference": 0.045, "mean_absolute_difference_as_percent_of_the_mean_size": 13.6, "mean_absolute_difference_in_changes_between_members_as_percent_of_their_mean_size": null}, "RPBE-D3 against r²SCAN+rVV10": {"on_each_member's_sign": {"agree": 4, "disagree": 0}, "on_each_pair's_order": {"agree": 0, "disagree": 0, "too_close_to_tell": 6}, "mean_difference": 0.0525, "mean_absolute_difference_as_percent_of_the_mean_size": 15.9, "mean_absolute_difference_in_changes_between_members_as_percent_of_their_mean_size": null}, "HSE06-D3 against r²SCAN+rVV10": {"on_each_member's_sign": {"agree": 4, "disagree": 0}, "on_each_pair's_order": {"agree": 2, "disagree": 0, "too_close_to_tell": 4}, "mean_difference": -0.095, "mean_absolute_difference_as_percent_of_the_mean_size": 28.8, "mean_absolute_difference_in_changes_between_members_as_percent_of_their_mean_size": null}, "ωB97M-V against r²SCAN+rVV10": {"on_each_member's_sign": {"agree": 4, "disagree": 0}, "on_each_pair's_order": {"agree": 2, "disagree": 0, "too_close_to_tell": 4}, "mean_difference": -0.04, "mean_absolute_difference_as_percent_of_the_mean_size": 12.1, "mean_absolute_difference_in_changes_between_members_as_percent_of_their_mean_size": null}}}]}